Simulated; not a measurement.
{"series": "Thermal ALD from Ru(EtCp)(dmpd) and O3 and then H2", "what_changes": "the film or its face", "about": "These values are gathered from the members' own records, and the series may have further members that aren't given here. A pair of members is compared in the methods that have both. The methods disagree on it if two put it in opposite orders, each by more than any stated margin, and it's otherwise too close to tell if one is within that margin. Signs are counted likewise. A percentage is null where the mean size is within the margin. Agreement between methods doesn't show that they're right.", "quantities": [{"quantity": "the lowest temperature at which the film grows, limited or not, in K", "methods_and_checks": ["Our own mean-field simulations of thermal ALD on one face of the film, every 25 °C from 50 to 650 °C, with rate constants from plane-wave DFT: rev-vdW-DF2's structures and vibrations, and each functional's single points. Doses are 10 Pa of the precursor for 2 s and 100 Pa of each co-reactant for 10 s. optB88-vdW is close kin to rev-vdW-DF2, and RPBE has no dispersion, which can give a molecule a false barrier to landing. The model has only the film's own surface and buries free carbon only where a quantity says so, so it can miss the decomposition that ends a real window. It assumes that by-products never return, so that an uphill cycle can run, that a dose of Si or B limits itself, and that just one layer of a compound film can react in a cycle, and mixes freely. It also assumes that H and a co-reactant's own species don't crowd the precursor's, though in DFT's layers they do. Many windows rest on that, so a note gives rev-vdW-DF2's value with shared crowding where it differs. Each cycle has its own list of steps, whose choice can change a carbon-bearing precursor's growth hundreds of times, and decide whether there is any. A full layer can jam, since a step's products need their whole size in it, which can give a false lack of growth. Growth can be very sensitive to those sizes: making one residue 7% smaller cut one cycle's a hundredfold, and giving fragments that differ only in H their own sizes, in place of one, moved some onsets by over 200 K, in several functionals alike. Growth counts as the film's where it's near its composition, the precursor doesn't go on depositing with its residues, and no one foreign solid stays favoured, with over one atom a nm² of its foreign elements on the face, through all the doses (in unlimited growth, the precursor's) of the last cycle, or of most of the last ones where they swing. One usually is after some dose, so a real film may be impure. Growth doesn't count as self-limited where a longer dose of the precursor, or of a co-reactant with Al or Zn, was found to raise the deposit steeply, to several layers. All four functionals put every checked deposition from a halide, a carbonyl or RuO4 too far uphill, by about half of its enthalpy's mean size, so a lack of growth, or etching, may be false even where they agree. This model missed our pass mark against published processes (70% of each outcome right, and temperatures within 50 K, better than guessing their median and 75% in order). So did an earlier version, whose cases guided its changes. It ran at its own doses, on flat faces, and is fitted to no case, but wasn't built blind to any. Growth counted, self-limited or not, at any temperature that the paper tried, unless one foreign solid stayed favoured. The figures are rev-vdW-DF2's. Its new cases are too few for a pass. Of 6 processes that grew the metal, it grew it in 3, but all of those are just old cases with one more dose. In 6 that grew an oxide or a nitride, it grew no metal, but nothing else either. For 7 precursors, its temperatures of decomposition were a mean 219 K from the published ones (42% of the absolute temperature; +162 K with its sign), or 120 K (23%; +40 K) if their carbon can become graphite, against 85 K for guessing their median. Many of the published ones are only upper bounds, and one is disputed. On the old cases, which are no test of the changes, it grew the metal in 19 of the 24 that did (RPBE in 4, and rev-vdW-DF2 in 2 if every adsorbate crowds every other), and wrongly in 3 of the 11 that didn't. It was off by 78 K (16%; +58 K) in 18 lowest reported temperatures of growth, against 47 K for guessing, and by 267 K (50%; +255 K) in 8 of decomposition, or 126 K (24%; +37 K) with graphite, against 86 K. Temperatures outside 50 to 650 °C count as those ends, and without graphite 9 of the 15 precursors didn't decompose below 650 °C. Most of the processes that grew the metal burn the ligands of Ru, Rh or Ir, and none confirms the model's growth from a chloride, or of a silicide or an aluminide. The model also missed our pass mark on published processes for Co, Cu, Ni, Pt, W and four nitrides, with no silicide or aluminide among them. They were listed beforehand, but the model was then changed after runs on closely related cycles, and a few weren't calculated. In rev-vdW-DF2 it grew the metal in 13 of 15 that did (7 if every adsorbate crowds every other, and 4 in RPBE), though two of those were only a Cu precursor's own decomposition. The count stayed at 13 until more of nitrogen's steps were added, which made it 14, but that came after these results had been seen, so the gain is no test. It grew the metal in just 2 of 12 more that had been set aside as poorer tests. It grew a conducting nitride in 2 of 10 that did, and only from 450 °C. Of 28 that gave an oxide, another nitride or nothing, it wrongly grew the conductor in 11 (4 with that crowding), and nothing in 14. With O₂ or O₃ as the only co-reactant, all 12 processes of Co, Cu, Ni and W really gave oxides, but it gave the metal in 7. It was off by a mean 122 K (23% of the absolute temperature; +89 K with its sign) in 11 lowest reported temperatures of growth, most of all on the nitrides, against 79 K for guessing their median. In 11 temperatures of decomposition, many only bounds and none on Cu or Ni, it was off by 264 K (51%; +264 K), or 135 K (26%; +84 K) with graphite, against 66 K. Those figures count as 650 °C the 2 that didn't grow below that, and the 7 that didn't decompose (1 with graphite)."], "members": [{"member": "Ru(0001)", "note": "None up to 923 K in RPBE. With shared crowding, 848 K. At 300 °C rev-vdW-DF2 favours solid C after Ru(EtCp)(dmpd), by 0.68 eV an atom; and RuO2 after O3, by 0.80 eV an atom. The model keeps such atoms on top, for another dose to remove, so a real film may be less pure, or that solid. The precursor's carbon has no sink in the model's main runs, so any that stays shuts the face, and limits the growth by assumption. A lack of deposition by the precursor alone, or a window's upper end, is therefore no sign that it's stable. In the other limit, if its carbon can also become graphite with no barrier, which may be too easy, the precursor alone first goes on depositing at 250 °C in rev-vdW-DF2. Only bare C atoms and chains become graphite, so any other fragments can jam the face, and delay that by over 100 K. Up to 400 °C the film is etched as RuO4 in only some functionals (350 to 400 °C in RPBE), so that may be their error.", "rev-vdW-DF2": 473.0, "r²SCAN+rVV10": 498.0, "optB88-vdW": 498.0}, {"member": "Ru(10-11)", "note": "None up to 923 K in RPBE. With shared crowding, 598 K. At 300 °C rev-vdW-DF2 favours solid C after Ru(EtCp)(dmpd), by 0.42 eV an atom; and RuO2 after O3, by 0.71 eV an atom. The model keeps such atoms on top, for another dose to remove, so a real film may be less pure, or that solid. The precursor's carbon has no sink in the model's main runs, so any that stays shuts the face, and limits the growth by assumption. A lack of deposition by the precursor alone, or a window's upper end, is therefore no sign that it's stable. In the other limit, if its carbon can also become graphite with no barrier, which may be too easy, the precursor alone first goes on depositing at 300 °C in rev-vdW-DF2. Only bare C atoms and chains become graphite, so any other fragments can jam the face, and delay that by over 100 K. RuO3 leaves as fast as its vapour pressure in the model allows at 650 °C in r²SCAN+rVV10. That rate is an upper bound, and the pressure can be several powers of ten off, so any etching, onset or end of growth there is unsure. Up to 400 °C the film is etched as RuO4 in only some functionals (325 to 400 °C in RPBE), so that may be their error. Near or below the simulated amounts of O*, DFT's layers rebuild the face or react, so their saturation is unsure, and a real face may go on reacting.", "rev-vdW-DF2": 448.0, "r²SCAN+rVV10": 473.0, "optB88-vdW": 473.0}, {"member": "Ru(10-15)", "note": "With shared crowding, 548 K. At 275 °C rev-vdW-DF2 favours solid C after Ru(EtCp)(dmpd), by 1.05 eV an atom; and RuO2 after O3, by 0.70 eV an atom. The model keeps such atoms on top, for another dose to remove, so a real film may be less pure, or that solid. In the model all sites are alike, and each fragment and top has the best place that was found, so on this face every site can act as the step's edge, and the terraces have no paths of their own. As the precursor lands, a ligand already lets go of much of its hold on the metal, so its binding includes that, and its first barriers aren't those of the whole molecule. Whether a search finds such a form is partly chance, and can make similar precursors' binding differ by over 2 eV. The precursor's carbon has no sink in the model's main runs, so any that stays shuts the face, and limits the growth by assumption. A lack of deposition by the precursor alone, or a window's upper end, is therefore no sign that it's stable. In the other limit, if its carbon can also become graphite with no barrier, which may be too easy, the precursor alone first goes on depositing at 275 °C in rev-vdW-DF2. Only bare C atoms and chains become graphite, so any other fragments can jam the face, and delay that by over 100 K. RuO2 or RuO3 leaves as fast as its vapour pressure in the model allows at 550 to 650 °C in rev-vdW-DF2; 600 to 650 °C in r²SCAN+rVV10; 525 to 650 °C in optB88-vdW; 400 to 600 °C in RPBE. That rate is an upper bound, and the pressure can be several powers of ten off, so any etching, onset or end of growth there is unsure. At 150 °C in optB88-vdW the cycles don't settle, but swing, and their mean is given. Such swings need the model's uniform layer, and may not be real. Up to 400 °C the film is etched as RuO4 in only some functionals (250 to 400 °C in RPBE), so that may be their error.", "rev-vdW-DF2": 423.0, "r²SCAN+rVV10": 448.0, "optB88-vdW": 448.0, "RPBE": 423.0}], "agreement": {"margin": 25.0, "all methods but RPBE": {"on_each_member's_sign": {"agree": 3, "disagree": 0}, "on_each_pair's_order": {"agree": 1, "disagree": 0, "too_close_to_tell": 2}}, "all methods": {"on_each_member's_sign": {"agree": 3, "disagree": 0}, "on_each_pair's_order": {"agree": 1, "disagree": 0, "too_close_to_tell": 2}}, "r²SCAN+rVV10 against rev-vdW-DF2": {"on_each_member's_sign": {"agree": 3, "disagree": 0}, "on_each_pair's_order": {"agree": 1, "disagree": 0, "too_close_to_tell": 2}, "mean_difference": 25.0, "mean_absolute_difference_as_percent_of_the_mean_size": 5.6, "mean_absolute_difference_in_changes_between_members_as_percent_of_their_mean_size": 0.0}, "optB88-vdW against rev-vdW-DF2": {"on_each_member's_sign": {"agree": 3, "disagree": 0}, "on_each_pair's_order": {"agree": 1, "disagree": 0, "too_close_to_tell": 2}, "mean_difference": 25.0, "mean_absolute_difference_as_percent_of_the_mean_size": 5.6, "mean_absolute_difference_in_changes_between_members_as_percent_of_their_mean_size": 0.0}}}, {"quantity": "the lowest temperature at which one dose of the precursor by itself leaves a C atom a nm² in broken ligands, in K", "methods_and_checks": ["Our own mean-field simulations of thermal ALD on one face of the film, every 25 °C from 50 to 650 °C, with rate constants from plane-wave DFT: rev-vdW-DF2's structures and vibrations, and each functional's single points. Doses are 10 Pa of the precursor for 2 s and 100 Pa of each co-reactant for 10 s. optB88-vdW is close kin to rev-vdW-DF2, and RPBE has no dispersion, which can give a molecule a false barrier to landing. The model has only the film's own surface and buries free carbon only where a quantity says so, so it can miss the decomposition that ends a real window. It assumes that by-products never return, so that an uphill cycle can run, that a dose of Si or B limits itself, and that just one layer of a compound film can react in a cycle, and mixes freely. It also assumes that H and a co-reactant's own species don't crowd the precursor's, though in DFT's layers they do. Many windows rest on that, so a note gives rev-vdW-DF2's value with shared crowding where it differs. Each cycle has its own list of steps, whose choice can change a carbon-bearing precursor's growth hundreds of times, and decide whether there is any. A full layer can jam, since a step's products need their whole size in it, which can give a false lack of growth. Growth can be very sensitive to those sizes: making one residue 7% smaller cut one cycle's a hundredfold, and giving fragments that differ only in H their own sizes, in place of one, moved some onsets by over 200 K, in several functionals alike. Growth counts as the film's where it's near its composition, the precursor doesn't go on depositing with its residues, and no one foreign solid stays favoured, with over one atom a nm² of its foreign elements on the face, through all the doses (in unlimited growth, the precursor's) of the last cycle, or of most of the last ones where they swing. One usually is after some dose, so a real film may be impure. Growth doesn't count as self-limited where a longer dose of the precursor, or of a co-reactant with Al or Zn, was found to raise the deposit steeply, to several layers. All four functionals put every checked deposition from a halide, a carbonyl or RuO4 too far uphill, by about half of its enthalpy's mean size, so a lack of growth, or etching, may be false even where they agree. This model missed our pass mark against published processes (70% of each outcome right, and temperatures within 50 K, better than guessing their median and 75% in order). So did an earlier version, whose cases guided its changes. It ran at its own doses, on flat faces, and is fitted to no case, but wasn't built blind to any. Growth counted, self-limited or not, at any temperature that the paper tried, unless one foreign solid stayed favoured. The figures are rev-vdW-DF2's. Its new cases are too few for a pass. Of 6 processes that grew the metal, it grew it in 3, but all of those are just old cases with one more dose. In 6 that grew an oxide or a nitride, it grew no metal, but nothing else either. For 7 precursors, its temperatures of decomposition were a mean 219 K from the published ones (42% of the absolute temperature; +162 K with its sign), or 120 K (23%; +40 K) if their carbon can become graphite, against 85 K for guessing their median. Many of the published ones are only upper bounds, and one is disputed. On the old cases, which are no test of the changes, it grew the metal in 19 of the 24 that did (RPBE in 4, and rev-vdW-DF2 in 2 if every adsorbate crowds every other), and wrongly in 3 of the 11 that didn't. It was off by 78 K (16%; +58 K) in 18 lowest reported temperatures of growth, against 47 K for guessing, and by 267 K (50%; +255 K) in 8 of decomposition, or 126 K (24%; +37 K) with graphite, against 86 K. Temperatures outside 50 to 650 °C count as those ends, and without graphite 9 of the 15 precursors didn't decompose below 650 °C. Most of the processes that grew the metal burn the ligands of Ru, Rh or Ir, and none confirms the model's growth from a chloride, or of a silicide or an aluminide. The model also missed our pass mark on published processes for Co, Cu, Ni, Pt, W and four nitrides, with no silicide or aluminide among them. They were listed beforehand, but the model was then changed after runs on closely related cycles, and a few weren't calculated. In rev-vdW-DF2 it grew the metal in 13 of 15 that did (7 if every adsorbate crowds every other, and 4 in RPBE), though two of those were only a Cu precursor's own decomposition. The count stayed at 13 until more of nitrogen's steps were added, which made it 14, but that came after these results had been seen, so the gain is no test. It grew the metal in just 2 of 12 more that had been set aside as poorer tests. It grew a conducting nitride in 2 of 10 that did, and only from 450 °C. Of 28 that gave an oxide, another nitride or nothing, it wrongly grew the conductor in 11 (4 with that crowding), and nothing in 14. With O₂ or O₃ as the only co-reactant, all 12 processes of Co, Cu, Ni and W really gave oxides, but it gave the metal in 7. It was off by a mean 122 K (23% of the absolute temperature; +89 K with its sign) in 11 lowest reported temperatures of growth, most of all on the nitrides, against 79 K for guessing their median. In 11 temperatures of decomposition, many only bounds and none on Cu or Ni, it was off by 264 K (51%; +264 K), or 135 K (26%; +84 K) with graphite, against 66 K. Those figures count as 650 °C the 2 that didn't grow below that, and the 7 that didn't decompose (1 with graphite)."], "members": [{"member": "Ru(0001)", "note": "None up to 923 K in RPBE. Perhaps lower in rev-vdW-DF2, r²SCAN+rVV10 and optB88-vdW. The precursor's carbon has no sink in the model's main runs, so any that stays shuts the face, and limits the growth by assumption. A lack of deposition by the precursor alone, or a window's upper end, is therefore no sign that it's stable. In the other limit, if its carbon can also become graphite with no barrier, which may be too easy, the precursor alone first goes on depositing at 250 °C in rev-vdW-DF2. Only bare C atoms and chains become graphite, so any other fragments can jam the face, and delay that by over 100 K.", "rev-vdW-DF2": 323.0, "r²SCAN+rVV10": 323.0, "optB88-vdW": 323.0}, {"member": "Ru(10-11)", "note": "None up to 923 K in RPBE. Perhaps lower in rev-vdW-DF2, r²SCAN+rVV10 and optB88-vdW. The precursor's carbon has no sink in the model's main runs, so any that stays shuts the face, and limits the growth by assumption. A lack of deposition by the precursor alone, or a window's upper end, is therefore no sign that it's stable. In the other limit, if its carbon can also become graphite with no barrier, which may be too easy, the precursor alone first goes on depositing at 300 °C in rev-vdW-DF2. Only bare C atoms and chains become graphite, so any other fragments can jam the face, and delay that by over 100 K.", "rev-vdW-DF2": 323.0, "r²SCAN+rVV10": 323.0, "optB88-vdW": 323.0}, {"member": "Ru(10-15)", "note": "Perhaps lower in rev-vdW-DF2, r²SCAN+rVV10, optB88-vdW and RPBE. In the model all sites are alike, and each fragment and top has the best place that was found, so on this face every site can act as the step's edge, and the terraces have no paths of their own. As the precursor lands, a ligand already lets go of much of its hold on the metal, so its binding includes that, and its first barriers aren't those of the whole molecule. Whether a search finds such a form is partly chance, and can make similar precursors' binding differ by over 2 eV. The precursor's carbon has no sink in the model's main runs, so any that stays shuts the face, and limits the growth by assumption. A lack of deposition by the precursor alone, or a window's upper end, is therefore no sign that it's stable. In the other limit, if its carbon can also become graphite with no barrier, which may be too easy, the precursor alone first goes on depositing at 275 °C in rev-vdW-DF2. Only bare C atoms and chains become graphite, so any other fragments can jam the face, and delay that by over 100 K.", "rev-vdW-DF2": 323.0, "r²SCAN+rVV10": 323.0, "optB88-vdW": 323.0, "RPBE": 323.0}], "agreement": {"margin": 25.0, "all methods but RPBE": {"on_each_member's_sign": {"agree": 3, "disagree": 0}, "on_each_pair's_order": {"agree": 0, "disagree": 0, "too_close_to_tell": 3}}, "all methods": {"on_each_member's_sign": {"agree": 3, "disagree": 0}, "on_each_pair's_order": {"agree": 0, "disagree": 0, "too_close_to_tell": 3}}, "r²SCAN+rVV10 against rev-vdW-DF2": {"on_each_member's_sign": {"agree": 3, "disagree": 0}, "on_each_pair's_order": {"agree": 0, "disagree": 0, "too_close_to_tell": 3}, "mean_difference": 0.0, "mean_absolute_difference_as_percent_of_the_mean_size": 0.0, "mean_absolute_difference_in_changes_between_members_as_percent_of_their_mean_size": null}, "optB88-vdW against rev-vdW-DF2": {"on_each_member's_sign": {"agree": 3, "disagree": 0}, "on_each_pair's_order": {"agree": 0, "disagree": 0, "too_close_to_tell": 3}, "mean_difference": 0.0, "mean_absolute_difference_as_percent_of_the_mean_size": 0.0, "mean_absolute_difference_in_changes_between_members_as_percent_of_their_mean_size": null}}}, {"quantity": "the lowest temperature at which the precursor by itself goes on depositing if its carbon can also become graphite with no barrier, in K", "methods_and_checks": ["Our own mean-field simulations of thermal ALD on one face of the film, every 25 °C from 50 to 650 °C, with rate constants from plane-wave DFT: rev-vdW-DF2's structures and vibrations, and each functional's single points. Doses are 10 Pa of the precursor for 2 s and 100 Pa of each co-reactant for 10 s. optB88-vdW is close kin to rev-vdW-DF2, and RPBE has no dispersion, which can give a molecule a false barrier to landing. The model has only the film's own surface and buries free carbon only where a quantity says so, so it can miss the decomposition that ends a real window. It assumes that by-products never return, so that an uphill cycle can run, that a dose of Si or B limits itself, and that just one layer of a compound film can react in a cycle, and mixes freely. It also assumes that H and a co-reactant's own species don't crowd the precursor's, though in DFT's layers they do. Many windows rest on that, so a note gives rev-vdW-DF2's value with shared crowding where it differs. Each cycle has its own list of steps, whose choice can change a carbon-bearing precursor's growth hundreds of times, and decide whether there is any. A full layer can jam, since a step's products need their whole size in it, which can give a false lack of growth. Growth can be very sensitive to those sizes: making one residue 7% smaller cut one cycle's a hundredfold, and giving fragments that differ only in H their own sizes, in place of one, moved some onsets by over 200 K, in several functionals alike. Growth counts as the film's where it's near its composition, the precursor doesn't go on depositing with its residues, and no one foreign solid stays favoured, with over one atom a nm² of its foreign elements on the face, through all the doses (in unlimited growth, the precursor's) of the last cycle, or of most of the last ones where they swing. One usually is after some dose, so a real film may be impure. Growth doesn't count as self-limited where a longer dose of the precursor, or of a co-reactant with Al or Zn, was found to raise the deposit steeply, to several layers. All four functionals put every checked deposition from a halide, a carbonyl or RuO4 too far uphill, by about half of its enthalpy's mean size, so a lack of growth, or etching, may be false even where they agree. This model missed our pass mark against published processes (70% of each outcome right, and temperatures within 50 K, better than guessing their median and 75% in order). So did an earlier version, whose cases guided its changes. It ran at its own doses, on flat faces, and is fitted to no case, but wasn't built blind to any. Growth counted, self-limited or not, at any temperature that the paper tried, unless one foreign solid stayed favoured. The figures are rev-vdW-DF2's. Its new cases are too few for a pass. Of 6 processes that grew the metal, it grew it in 3, but all of those are just old cases with one more dose. In 6 that grew an oxide or a nitride, it grew no metal, but nothing else either. For 7 precursors, its temperatures of decomposition were a mean 219 K from the published ones (42% of the absolute temperature; +162 K with its sign), or 120 K (23%; +40 K) if their carbon can become graphite, against 85 K for guessing their median. Many of the published ones are only upper bounds, and one is disputed. On the old cases, which are no test of the changes, it grew the metal in 19 of the 24 that did (RPBE in 4, and rev-vdW-DF2 in 2 if every adsorbate crowds every other), and wrongly in 3 of the 11 that didn't. It was off by 78 K (16%; +58 K) in 18 lowest reported temperatures of growth, against 47 K for guessing, and by 267 K (50%; +255 K) in 8 of decomposition, or 126 K (24%; +37 K) with graphite, against 86 K. Temperatures outside 50 to 650 °C count as those ends, and without graphite 9 of the 15 precursors didn't decompose below 650 °C. Most of the processes that grew the metal burn the ligands of Ru, Rh or Ir, and none confirms the model's growth from a chloride, or of a silicide or an aluminide. The model also missed our pass mark on published processes for Co, Cu, Ni, Pt, W and four nitrides, with no silicide or aluminide among them. They were listed beforehand, but the model was then changed after runs on closely related cycles, and a few weren't calculated. In rev-vdW-DF2 it grew the metal in 13 of 15 that did (7 if every adsorbate crowds every other, and 4 in RPBE), though two of those were only a Cu precursor's own decomposition. The count stayed at 13 until more of nitrogen's steps were added, which made it 14, but that came after these results had been seen, so the gain is no test. It grew the metal in just 2 of 12 more that had been set aside as poorer tests. It grew a conducting nitride in 2 of 10 that did, and only from 450 °C. Of 28 that gave an oxide, another nitride or nothing, it wrongly grew the conductor in 11 (4 with that crowding), and nothing in 14. With O₂ or O₃ as the only co-reactant, all 12 processes of Co, Cu, Ni and W really gave oxides, but it gave the metal in 7. It was off by a mean 122 K (23% of the absolute temperature; +89 K with its sign) in 11 lowest reported temperatures of growth, most of all on the nitrides, against 79 K for guessing their median. In 11 temperatures of decomposition, many only bounds and none on Cu or Ni, it was off by 264 K (51%; +264 K), or 135 K (26%; +84 K) with graphite, against 66 K. Those figures count as 650 °C the 2 that didn't grow below that, and the 7 that didn't decompose (1 with graphite)."], "members": [{"member": "Ru(0001)", "note": "No temperature can be given in RPBE. The precursor's carbon has no sink in the model's main runs, so any that stays shuts the face, and limits the growth by assumption. A lack of deposition by the precursor alone, or a window's upper end, is therefore no sign that it's stable. In the other limit, if its carbon can also become graphite with no barrier, which may be too easy, the precursor alone first goes on depositing at 250 °C in rev-vdW-DF2. Only bare C atoms and chains become graphite, so any other fragments can jam the face, and delay that by over 100 K.", "rev-vdW-DF2": 523.0, "r²SCAN+rVV10": 548.0, "optB88-vdW": 523.0}, {"member": "Ru(10-11)", "note": "No temperature can be given in RPBE. The precursor's carbon has no sink in the model's main runs, so any that stays shuts the face, and limits the growth by assumption. A lack of deposition by the precursor alone, or a window's upper end, is therefore no sign that it's stable. In the other limit, if its carbon can also become graphite with no barrier, which may be too easy, the precursor alone first goes on depositing at 300 °C in rev-vdW-DF2. Only bare C atoms and chains become graphite, so any other fragments can jam the face, and delay that by over 100 K.", "rev-vdW-DF2": 573.0, "r²SCAN+rVV10": 623.0, "optB88-vdW": 573.0}, {"member": "Ru(10-15)", "note": "In the model all sites are alike, and each fragment and top has the best place that was found, so on this face every site can act as the step's edge, and the terraces have no paths of their own. As the precursor lands, a ligand already lets go of much of its hold on the metal, so its binding includes that, and its first barriers aren't those of the whole molecule. Whether a search finds such a form is partly chance, and can make similar precursors' binding differ by over 2 eV. The precursor's carbon has no sink in the model's main runs, so any that stays shuts the face, and limits the growth by assumption. A lack of deposition by the precursor alone, or a window's upper end, is therefore no sign that it's stable. In the other limit, if its carbon can also become graphite with no barrier, which may be too easy, the precursor alone first goes on depositing at 275 °C in rev-vdW-DF2. Only bare C atoms and chains become graphite, so any other fragments can jam the face, and delay that by over 100 K.", "rev-vdW-DF2": 548.0, "r²SCAN+rVV10": 598.0, "optB88-vdW": 573.0, "RPBE": 548.0}], "agreement": {"margin": 25.0, "all methods but RPBE": {"on_each_member's_sign": {"agree": 3, "disagree": 0}, "on_each_pair's_order": {"agree": 1, "disagree": 0, "too_close_to_tell": 2}}, "all methods": {"on_each_member's_sign": {"agree": 3, "disagree": 0}, "on_each_pair's_order": {"agree": 1, "disagree": 0, "too_close_to_tell": 2}}, "r²SCAN+rVV10 against rev-vdW-DF2": {"on_each_member's_sign": {"agree": 3, "disagree": 0}, "on_each_pair's_order": {"agree": 1, "disagree": 0, "too_close_to_tell": 2}, "mean_difference": 41.7, "mean_absolute_difference_as_percent_of_the_mean_size": 7.6, "mean_absolute_difference_in_changes_between_members_as_percent_of_their_mean_size": 50.0}, "optB88-vdW against rev-vdW-DF2": {"on_each_member's_sign": {"agree": 3, "disagree": 0}, "on_each_pair's_order": {"agree": 1, "disagree": 0, "too_close_to_tell": 2}, "mean_difference": 8.33, "mean_absolute_difference_as_percent_of_the_mean_size": 1.5, "mean_absolute_difference_in_changes_between_members_as_percent_of_their_mean_size": 50.0}}}, {"quantity": "the width of the film's window of self-limited growth up to 400 °C, in K (25 for each temperature in it)", "methods_and_checks": ["Our own mean-field simulations of thermal ALD on one face of the film, every 25 °C from 50 to 650 °C, with rate constants from plane-wave DFT: rev-vdW-DF2's structures and vibrations, and each functional's single points. Doses are 10 Pa of the precursor for 2 s and 100 Pa of each co-reactant for 10 s. optB88-vdW is close kin to rev-vdW-DF2, and RPBE has no dispersion, which can give a molecule a false barrier to landing. The model has only the film's own surface and buries free carbon only where a quantity says so, so it can miss the decomposition that ends a real window. It assumes that by-products never return, so that an uphill cycle can run, that a dose of Si or B limits itself, and that just one layer of a compound film can react in a cycle, and mixes freely. It also assumes that H and a co-reactant's own species don't crowd the precursor's, though in DFT's layers they do. Many windows rest on that, so a note gives rev-vdW-DF2's value with shared crowding where it differs. Each cycle has its own list of steps, whose choice can change a carbon-bearing precursor's growth hundreds of times, and decide whether there is any. A full layer can jam, since a step's products need their whole size in it, which can give a false lack of growth. Growth can be very sensitive to those sizes: making one residue 7% smaller cut one cycle's a hundredfold, and giving fragments that differ only in H their own sizes, in place of one, moved some onsets by over 200 K, in several functionals alike. Growth counts as the film's where it's near its composition, the precursor doesn't go on depositing with its residues, and no one foreign solid stays favoured, with over one atom a nm² of its foreign elements on the face, through all the doses (in unlimited growth, the precursor's) of the last cycle, or of most of the last ones where they swing. One usually is after some dose, so a real film may be impure. Growth doesn't count as self-limited where a longer dose of the precursor, or of a co-reactant with Al or Zn, was found to raise the deposit steeply, to several layers. All four functionals put every checked deposition from a halide, a carbonyl or RuO4 too far uphill, by about half of its enthalpy's mean size, so a lack of growth, or etching, may be false even where they agree. This model missed our pass mark against published processes (70% of each outcome right, and temperatures within 50 K, better than guessing their median and 75% in order). So did an earlier version, whose cases guided its changes. It ran at its own doses, on flat faces, and is fitted to no case, but wasn't built blind to any. Growth counted, self-limited or not, at any temperature that the paper tried, unless one foreign solid stayed favoured. The figures are rev-vdW-DF2's. Its new cases are too few for a pass. Of 6 processes that grew the metal, it grew it in 3, but all of those are just old cases with one more dose. In 6 that grew an oxide or a nitride, it grew no metal, but nothing else either. For 7 precursors, its temperatures of decomposition were a mean 219 K from the published ones (42% of the absolute temperature; +162 K with its sign), or 120 K (23%; +40 K) if their carbon can become graphite, against 85 K for guessing their median. Many of the published ones are only upper bounds, and one is disputed. On the old cases, which are no test of the changes, it grew the metal in 19 of the 24 that did (RPBE in 4, and rev-vdW-DF2 in 2 if every adsorbate crowds every other), and wrongly in 3 of the 11 that didn't. It was off by 78 K (16%; +58 K) in 18 lowest reported temperatures of growth, against 47 K for guessing, and by 267 K (50%; +255 K) in 8 of decomposition, or 126 K (24%; +37 K) with graphite, against 86 K. Temperatures outside 50 to 650 °C count as those ends, and without graphite 9 of the 15 precursors didn't decompose below 650 °C. Most of the processes that grew the metal burn the ligands of Ru, Rh or Ir, and none confirms the model's growth from a chloride, or of a silicide or an aluminide. The model also missed our pass mark on published processes for Co, Cu, Ni, Pt, W and four nitrides, with no silicide or aluminide among them. They were listed beforehand, but the model was then changed after runs on closely related cycles, and a few weren't calculated. In rev-vdW-DF2 it grew the metal in 13 of 15 that did (7 if every adsorbate crowds every other, and 4 in RPBE), though two of those were only a Cu precursor's own decomposition. The count stayed at 13 until more of nitrogen's steps were added, which made it 14, but that came after these results had been seen, so the gain is no test. It grew the metal in just 2 of 12 more that had been set aside as poorer tests. It grew a conducting nitride in 2 of 10 that did, and only from 450 °C. Of 28 that gave an oxide, another nitride or nothing, it wrongly grew the conductor in 11 (4 with that crowding), and nothing in 14. With O₂ or O₃ as the only co-reactant, all 12 processes of Co, Cu, Ni and W really gave oxides, but it gave the metal in 7. It was off by a mean 122 K (23% of the absolute temperature; +89 K with its sign) in 11 lowest reported temperatures of growth, most of all on the nitrides, against 79 K for guessing their median. In 11 temperatures of decomposition, many only bounds and none on Cu or Ni, it was off by 264 K (51%; +264 K), or 135 K (26%; +84 K) with graphite, against 66 K. Those figures count as 650 °C the 2 that didn't grow below that, and the 7 that didn't decompose (1 with graphite)."], "members": [{"member": "Ru(0001)", "note": "With shared crowding, 0 K. The precursor's own deposition leaves 50 K of rev-vdW-DF2's window if its carbon can also become graphite with no barrier. At 300 °C rev-vdW-DF2 favours solid C after Ru(EtCp)(dmpd), by 0.68 eV an atom; and RuO2 after O3, by 0.80 eV an atom. The model keeps such atoms on top, for another dose to remove, so a real film may be less pure, or that solid. The precursor's carbon has no sink in the model's main runs, so any that stays shuts the face, and limits the growth by assumption. A lack of deposition by the precursor alone, or a window's upper end, is therefore no sign that it's stable. In the other limit, if its carbon can also become graphite with no barrier, which may be too easy, the precursor alone first goes on depositing at 250 °C in rev-vdW-DF2. Only bare C atoms and chains become graphite, so any other fragments can jam the face, and delay that by over 100 K. Up to 400 °C the film is etched as RuO4 in only some functionals (350 to 400 °C in RPBE), so that may be their error.", "rev-vdW-DF2": 225.0, "r²SCAN+rVV10": 200.0, "optB88-vdW": 200.0, "RPBE": 0.0}, {"member": "Ru(10-11)", "note": "With shared crowding, 100 K. The precursor's own deposition leaves 125 K of rev-vdW-DF2's window if its carbon can also become graphite with no barrier. At 300 °C rev-vdW-DF2 favours solid C after Ru(EtCp)(dmpd), by 0.42 eV an atom; and RuO2 after O3, by 0.71 eV an atom. The model keeps such atoms on top, for another dose to remove, so a real film may be less pure, or that solid. The precursor's carbon has no sink in the model's main runs, so any that stays shuts the face, and limits the growth by assumption. A lack of deposition by the precursor alone, or a window's upper end, is therefore no sign that it's stable. In the other limit, if its carbon can also become graphite with no barrier, which may be too easy, the precursor alone first goes on depositing at 300 °C in rev-vdW-DF2. Only bare C atoms and chains become graphite, so any other fragments can jam the face, and delay that by over 100 K. RuO3 leaves as fast as its vapour pressure in the model allows at 650 °C in r²SCAN+rVV10. That rate is an upper bound, and the pressure can be several powers of ten off, so any etching, onset or end of growth there is unsure. Up to 400 °C the film is etched as RuO4 in only some functionals (325 to 400 °C in RPBE), so that may be their error. Near or below the simulated amounts of O*, DFT's layers rebuild the face or react, so their saturation is unsure, and a real face may go on reacting.", "rev-vdW-DF2": 250.0, "r²SCAN+rVV10": 225.0, "optB88-vdW": 225.0, "RPBE": 0.0}, {"member": "Ru(10-15)", "note": "With shared crowding, 150 K. The precursor's own deposition leaves 150 K of rev-vdW-DF2's window if its carbon can also become graphite with no barrier. At 275 °C rev-vdW-DF2 favours solid C after Ru(EtCp)(dmpd), by 1.05 eV an atom; and RuO2 after O3, by 0.70 eV an atom. The model keeps such atoms on top, for another dose to remove, so a real film may be less pure, or that solid. In the model all sites are alike, and each fragment and top has the best place that was found, so on this face every site can act as the step's edge, and the terraces have no paths of their own. As the precursor lands, a ligand already lets go of much of its hold on the metal, so its binding includes that, and its first barriers aren't those of the whole molecule. Whether a search finds such a form is partly chance, and can make similar precursors' binding differ by over 2 eV. The precursor's carbon has no sink in the model's main runs, so any that stays shuts the face, and limits the growth by assumption. A lack of deposition by the precursor alone, or a window's upper end, is therefore no sign that it's stable. In the other limit, if its carbon can also become graphite with no barrier, which may be too easy, the precursor alone first goes on depositing at 275 °C in rev-vdW-DF2. Only bare C atoms and chains become graphite, so any other fragments can jam the face, and delay that by over 100 K. RuO2 or RuO3 leaves as fast as its vapour pressure in the model allows at 550 to 650 °C in rev-vdW-DF2; 600 to 650 °C in r²SCAN+rVV10; 525 to 650 °C in optB88-vdW; 400 to 600 °C in RPBE. That rate is an upper bound, and the pressure can be several powers of ten off, so any etching, onset or end of growth there is unsure. At 150 °C in optB88-vdW the cycles don't settle, but swing, and their mean is given. Such swings need the model's uniform layer, and may not be real. Up to 400 °C the film is etched as RuO4 in only some functionals (250 to 400 °C in RPBE), so that may be their error.", "rev-vdW-DF2": 275.0, "r²SCAN+rVV10": 250.0, "optB88-vdW": 250.0, "RPBE": 100.0}], "agreement": {"margin": 25.0, "all methods but RPBE": {"on_each_member's_sign": {"agree": 3, "disagree": 0}, "on_each_pair's_order": {"agree": 1, "disagree": 0, "too_close_to_tell": 2}}, "all methods": {"on_each_member's_sign": {"agree": 1, "disagree": 0, "too_close_to_tell": 2}, "on_each_pair's_order": {"agree": 1, "disagree": 0, "too_close_to_tell": 2}}, "r²SCAN+rVV10 against rev-vdW-DF2": {"on_each_member's_sign": {"agree": 3, "disagree": 0}, "on_each_pair's_order": {"agree": 1, "disagree": 0, "too_close_to_tell": 2}, "mean_difference": -25.0, "mean_absolute_difference_as_percent_of_the_mean_size": 10.0, "mean_absolute_difference_in_changes_between_members_as_percent_of_their_mean_size": 0.0}, "optB88-vdW against rev-vdW-DF2": {"on_each_member's_sign": {"agree": 3, "disagree": 0}, "on_each_pair's_order": {"agree": 1, "disagree": 0, "too_close_to_tell": 2}, "mean_difference": -25.0, "mean_absolute_difference_as_percent_of_the_mean_size": 10.0, "mean_absolute_difference_in_changes_between_members_as_percent_of_their_mean_size": 0.0}, "RPBE against rev-vdW-DF2": {"on_each_member's_sign": {"agree": 1, "disagree": 0, "too_close_to_tell": 2}, "on_each_pair's_order": {"agree": 1, "disagree": 0, "too_close_to_tell": 2}, "mean_difference": -217.0, "mean_absolute_difference_as_percent_of_the_mean_size": 86.7, "mean_absolute_difference_in_changes_between_members_as_percent_of_their_mean_size": 150.0}}}]}